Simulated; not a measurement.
{"series": "Adsorption of the compounds MH4 on Ge(100)-(2×1), with one OH and one H on each dimer, and every OH on the same side of the row", "what_changes": "the central atom M", "about": "These values are gathered from the members' own records, and the series may have further members that aren't given here. A pair of members is compared in the methods that have both. The methods disagree on it if two put it in opposite orders, each by more than any stated margin, and it's otherwise too close to tell if one is within that margin. Signs are counted likewise. A percentage is null where the mean size is within the margin. Agreement between methods doesn't show that they're right.", "quantities": [{"quantity": "adsorption energy, in eV", "methods_and_checks": ["Plane-wave PAW DFT, with one adsorbate in a periodic slab's cell. A learned potential proposed the poses, r²SCAN+rVV10 relaxed the best, and the other functionals took its lowest structure, which they relaxed again on metals and left as it was elsewhere, so another form may be lower in them. Each value is for the lowest structure found in which the adsorbate stays whole, counted from the clean slab and the free adsorbate, and is negative for binding. A member that reacted in every start, or in effect in its lowest structure, is missing. Reactions weren't searched for and no barrier was calculated, so a member with no remark on a lower product may be only metastable too. Members can also differ in their cell, as each one's coverage shows, and unlike surfaces in their slab's thickness and in how fully they're ended."], "members": [{"member": "CH4", "note": "0.8 per nm²; no bond to the surface; its class is unchecked against measurements", "r²SCAN+rVV10": -0.16, "rev-vdW-DF2": -0.13, "RPBE-D3": -0.16, "HSE06-D3": -0.15, "ωB97M-V": -0.15}, {"member": "SiH4", "note": "0.8 per nm²; no bond to the surface; its class is unchecked against measurements", "r²SCAN+rVV10": -0.31, "rev-vdW-DF2": -0.28, "RPBE-D3": -0.26, "HSE06-D3": -0.37, "ωB97M-V": -0.35}, {"member": "GeH4", "note": "0.8 per nm²; no bond to the surface; its class is unchecked against measurements", "r²SCAN+rVV10": -0.29, "rev-vdW-DF2": -0.26, "RPBE-D3": -0.26, "HSE06-D3": -0.36, "ωB97M-V": -0.33}], "agreement": {"margin": 0.05, "all methods": {"on_each_member's_sign": {"agree": 3, "disagree": 0}, "on_each_pair's_order": {"agree": 2, "disagree": 0, "too_close_to_tell": 1}}, "rev-vdW-DF2 against r²SCAN+rVV10": {"on_each_member's_sign": {"agree": 3, "disagree": 0}, "on_each_pair's_order": {"agree": 2, "disagree": 0, "too_close_to_tell": 1}, "mean_difference": 0.03, "mean_absolute_difference_as_percent_of_the_mean_size": 11.8, "mean_absolute_difference_in_changes_between_members_as_percent_of_their_mean_size": 0.0}, "RPBE-D3 against r²SCAN+rVV10": {"on_each_member's_sign": {"agree": 3, "disagree": 0}, "on_each_pair's_order": {"agree": 2, "disagree": 0, "too_close_to_tell": 1}, "mean_difference": 0.0267, "mean_absolute_difference_as_percent_of_the_mean_size": 10.5, "mean_absolute_difference_in_changes_between_members_as_percent_of_their_mean_size": 33.3}, "HSE06-D3 against r²SCAN+rVV10": {"on_each_member's_sign": {"agree": 3, "disagree": 0}, "on_each_pair's_order": {"agree": 2, "disagree": 0, "too_close_to_tell": 1}, "mean_difference": -0.04, "mean_absolute_difference_as_percent_of_the_mean_size": 18.4, "mean_absolute_difference_in_changes_between_members_as_percent_of_their_mean_size": 53.3}, "ωB97M-V against r²SCAN+rVV10": {"on_each_member's_sign": {"agree": 3, "disagree": 0}, "on_each_pair's_order": {"agree": 2, "disagree": 0, "too_close_to_tell": 1}, "mean_difference": -0.0233, "mean_absolute_difference_as_percent_of_the_mean_size": 11.8, "mean_absolute_difference_in_changes_between_members_as_percent_of_their_mean_size": 33.3}}}]}